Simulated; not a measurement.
{"formula": "La5Pd2O12", "space_group": "C2/m", "property": "magnetic ground state among collinear orders", "method": {"name": "r²SCAN", "program": "dft", "known_error": "On oxides and halides that come out as metals without a U in our tests, it told rightly whether a magnet has a net moment or is an antiferromagnet in 25 of 44, and gave moments to 32 of 38 that have no magnetic order. Its competing phases and elements may have used one too. Put on one zero, their energies agreed within 0.13 meV per atom in nine of ten, but about one magnetic run in fifty ended in another state."}, "notes": ["The moments are spins alone, and a site's is that within a sphere whose radius is about 0.4 of its atom's shortest bond.", "A label such as O1 counts that element's sites, in the structure's order.", "Without a U, r²SCAN can turn an insulating oxide or halide with moments into a metal.", "r²SCAN can give a metal moments that are too large, or that the real one lacks, and can choose the wrong order."], "caution": "Some of these results are doubtful; see the notes after them.", "values": {"magnetic_order": "ferromagnetic", "kind_of_order_is_decided_in_this_method": true, "net_moment_μB_per_formula_unit": 1.0, "magnetisation_T": 0.04, "site_moments_μB": {"Pd": 0.13, "O1": 0.07, "O2": 0.03, "O4": 0.09}, "spin_polarisation_at_fermi_level_percent": -88, "whole_band_gap_of_the_insulating_spin_eV": 1.68, "list_of_orders": [{"order": "parallel spins", "energy_meV_per_magnetic_atom": 0}, {"order": "no moments", "energy_meV_per_magnetic_atom": 14.0}]}, "structure": {"cell": {"a": 12.972, "b": 6.096, "c": 7.704, "beta": 107.12}, "sites": [["La", "2a", 0, 0, 0], ["La", "4i", 0.305, 0, 0.6628], ["La", "4i", 0.3068, 0, 0.1433], ["Pd", "4h", 0, 0.2457, 0.5], ["O", "4i", 0.0001, 0, 0.669], ["O", "4i", 0.499, 0, 0.6701], ["O", "8j", 0.1536, 0.2477, 0.0773], ["O", "8j", 0.1599, 0.261, 0.5794]], "relaxed_in": "r²SCAN", "starting_structure": "a guess, made by putting other elements into another crystal's structure, and relaxing or resizing it with learned potentials"}, "ground_state": {"method": "r²SCAN", "program": "dft", "energy_above_hull_meV_per_atom": 0}, "notes_on_the_results": {"notes": ["By their coarse meshes of k-points, the list's energies can be several meV off.", "The polarisation is averaged over about 0.1 eV, and is negative since it favours the minority spin.", "This is the lowest state found from seven collinear starts. The list's distances and energies, per Pd, are from rougher runs with fewer k-points, on the structure relaxed from parallel spins. With the two compared states relaxed and with the full k-points, the best other state lies 13.3 meV per Pd higher.", "It is a half-metal, with its gap in the majority spin. The polarisation's average reaches an edge of that gap, so the polarisation isn't a half-metal's 100% in the other spin, and the crystal may only be near one."]}}